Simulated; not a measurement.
{"series": "Pairs of Sn on a site of Si with a defect on a site of Si in silicon, at the charge -1", "what_changes": "the partner", "about": "These values are gathered from the members' own records, and the series may have further members that aren't given here. A pair of members is compared in the methods that have both. The methods disagree on it if two put it in opposite orders, each by more than any stated margin, and it's otherwise too close to tell if one is within that margin. Signs are counted likewise. A percentage is null where the mean size is within the margin. Agreement between methods doesn't show that they're right.", "quantities": [{"quantity": "the relaxation volume with the Fermi level tied to the valence band's edge, in Å³", "methods_and_checks": ["Plane-wave PAW DFT, from supercells' stresses, with each method on its own lattice. Against measurements, and as a share of their mean size, HSE06 missed the volumes of 12 dopants in Si, Ge, GaAs and diamond by 20% on average, the pressure shifts of 16 levels in Si, Ge, GaAs and InP by 19%, and the traceless dipoles of 6 defects in Si and diamond by 26%, with every clear sign right. Most of those levels' shifts are largely the band's own. No other host was checked, and so no oxide or nitride."], "members": [{"member": "Al on a site of Si", "note": "In the search this pair lay above its separated parts at every Fermi level, so it isn't bound, and would last only while they can't move.", "HSE06": 16.5, "DD-r²SCAN": 16.4, "r²SCAN": 16.5}, {"member": "Au on a site of Si", "HSE06": 13.5, "DD-r²SCAN": 13.4, "r²SCAN": 13.6}, {"member": "B on a site of Si", "HSE06": -6.0, "DD-r²SCAN": -5.8, "r²SCAN": -5.8}, {"member": "Ga on a site of Si", "note": "In the search this pair lay above its separated parts at every Fermi level, so it isn't bound, and would last only while they can't move.", "HSE06": 14.5, "DD-r²SCAN": 14.0, "r²SCAN": 14.1}, {"member": "N on a site of Si", "HSE06": -13.5, "DD-r²SCAN": -12.9, "r²SCAN": -12.9}, {"member": "Pt on a site of Si", "HSE06": 9.8, "DD-r²SCAN": 9.9, "r²SCAN": 10.1}, {"member": "Zn on a site of Si", "HSE06": 13.3, "DD-r²SCAN": 12.5, "r²SCAN": 12.4}, {"member": "a vacancy of Si", "HSE06": -11.6, "DD-r²SCAN": -11.0, "r²SCAN": -10.9}], "agreement": {"margin": 0.7, "all methods": {"on_each_member's_sign": {"agree": 8, "disagree": 0}, "on_each_pair's_order": {"agree": 26, "disagree": 0, "too_close_to_tell": 2}}, "DD-r²SCAN against HSE06": {"on_each_member's_sign": {"agree": 8, "disagree": 0}, "on_each_pair's_order": {"agree": 26, "disagree": 0, "too_close_to_tell": 2}, "mean_difference": 0.0, "mean_absolute_difference_as_percent_of_the_mean_size": 3.0, "mean_absolute_difference_in_changes_between_members_as_percent_of_their_mean_size": 4.1}, "r²SCAN against HSE06": {"on_each_member's_sign": {"agree": 8, "disagree": 0}, "on_each_pair's_order": {"agree": 26, "disagree": 0, "too_close_to_tell": 2}, "mean_difference": 0.075, "mean_absolute_difference_as_percent_of_the_mean_size": 3.2, "mean_absolute_difference_in_changes_between_members_as_percent_of_their_mean_size": 4.3}}}]}